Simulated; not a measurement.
{"formula": "W7Mn", "space_group": "R-3m", "property": "magnetic ground state among collinear orders", "method": {"name": "r²SCAN", "program": "dft", "known_error": "On metals of V to Ni other than oxides and halides in our tests, it told rightly whether a magnet has a net moment or is an antiferromagnet in 82 of 96, made strong magnets' net moments 14% too large on average, and gave moments to 13 of 22 that have no magnetic order. Its competing phases and elements may have used any of our builds. Put on one zero, their energies agreed within 0.13 meV per atom in nine of ten, but about one magnetic run in fifty ended in another state."}, "notes": ["The moments are spins alone, and a site's is that within a sphere whose radius is about 0.4 of its atom's shortest bond.", "A label such as W1 counts that element's sites, in the structure's order.", "The values with spin–orbit coupling rest on a further run, with no atom moved and the spins started along c. All the others leave it out.", "Plain r²SCAN's moments in the antiferromagnetic metals that we tested were about right where the measured ones are large, but 1 to 2 μB too high where those are about 2 μB or less. Plain r²SCAN also gives moments, small or large, to many metals that have no magnetic order."], "caution": "Some of these results are doubtful; see the notes after them.", "structure": {"cell": {"a": 8.899, "c": 10.901}, "sites": [["W", "6c", 0, 0, 0.1257], ["W", "18h", 0.1666, 0.8334, 0.9585], ["W", "18h", 0.1671, 0.8329, 0.2082], ["Mn", "6c", 0, 0, 0.3731]], "relaxed_in": "r²SCAN", "starting_structure": "a guess, made by putting other elements into a known structure and scaling its cell"}, "values": {"magnetic_order": "antiferromagnetic", "kind_of_order_is_decided_in_this_method": true, "net_moment_μB_per_formula_unit": 0.0, "site_moments_μB": {"W1": [0.07, -0.07], "W3": [0.04, -0.04], "Mn": [3.02, -3.02]}, "with_spin_orbit": {"sizes_of_spin_moments_μB": {"Mn": 3.05}}, "without_it_on_the_same_k_points": {"sizes_of_spin_moments_μB": {"Mn": 3.02}}, "list_of_orders": [{"order": "the ground state's order (spins opposed in none of the Mn–Mn pairs at 2.72 Å and all at 5.21 Å)", "energy_meV_per_magnetic_atom": -13.9}, {"order": "spins opposed in none of the Mn–Mn pairs at 2.72 Å and 1/3 at 5.21 Å", "energy_meV_per_magnetic_atom": -1.6}, {"order": "parallel spins", "energy_meV_per_magnetic_atom": 0}, {"order": "spins opposed in none of the Mn–Mn pairs at 2.72 Å and 2/3 at 5.21 Å", "energy_meV_per_magnetic_atom": 17.6}, {"order": "spins opposed in all of the Mn–Mn pairs at 2.72 Å and all at 5.21 Å", "energy_meV_per_magnetic_atom": 75}]}, "ground_state": {"method": "r²SCAN", "program": "dft", "energy_above_hull_meV_per_atom": 82}, "notes_on_the_results": {"notes": ["By their coarse meshes of k-points, the list's energies can be several meV off.", "Spins are parallel out to 2.77 Å, and opposed in all of the Mn–Mn pairs at 5.21 Å and in all at 6.29 Å.", "This is the lowest state found from nine collinear starts. The list's distances and energies, per Mn, are from rougher runs with fewer k-points, on the structure relaxed from parallel spins. With the two compared states relaxed and with the full k-points, this state lies 17.6 meV per Mn below parallel spins. The list leaves out further states, from +77 up."]}}